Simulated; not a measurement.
{"series": "Reactions of WH2Cp2 in the gas: exchange at W–H", "what_changes": "the other molecule", "about": "These values are gathered from the members' own records, and the series may have further members that aren't given here. A pair of members is compared in the methods that have both. The methods disagree on it if two put it in opposite orders, each by more than any stated margin, and it's otherwise too close to tell if one is within that margin. Signs are counted likewise. A percentage is null where the mean size is within the margin. Agreement between methods doesn't show that they're right.", "quantities": [{"quantity": "the reaction's enthalpy at 298 K, in kJ/mol", "methods_and_checks": ["Single points in def2-TZVPD in PySCF, on ωB97X-D3(BJ) structures (or in a few cases ωB97X-V's) that the learned potential OrbMol-v2 proposed, with harmonic thermal terms. Each is one reaction of free molecules in the gas, which was listed by rule, and the pair may react faster in another way. Against measurements on small molecules, ωB97M-V missed three of our five marks. Its reaction enthalpies are off by 7 kJ/mol on average (8%) in 27 cases with no transition metal, which passed, and by 20 (24%) in 14 with one, which missed. Its 16 rates of abstraction are off threefold on average, which passed. Its 12 other rates are off twentyfold, and their changes between like cases by 106%, which missed. The worst are its only two of transition metals: Ti(NMe2)4 with NH3 is ten million times too slow, for no known reason, and Fe(CO)4 with H2, which changes spin, 20,000 times too fast. Its 20 activation energies are off by 7 kJ/mol (42%), which missed. In that order CCSD(T), which lacks that Ti case, is off by 6%, 16%, elevenfold, eightfold and 21%. Four more cases have no calculated rate. Nearly all the rates are of silanes and germanes, and none is of Mo, W, Ru, Rh or Ir, nor of an exchange between centres, a silylation, an addition to an oxo or a transfer of O."], "members": [{"member": "WH2Cp2 + (CH3)2NNH2 → WH(CH3N(CH3)NH)Cp2 + H2 (Cp is cyclopentadienyl, C5H5)", "ωB97M-V": 41.5, "PW6B95-D3(BJ)": 38.0, "PBE0-D3(BJ)": 46.7, "r²SCAN-D4": 34.4}, {"member": "WH2Cp2 + (CH3)3CNH2 → WH((CH3)3CNH)Cp2 + H2 (Cp is cyclopentadienyl, C5H5)", "ωB97M-V": 54.5, "PW6B95-D3(BJ)": 48.5, "PBE0-D3(BJ)": 59.7, "r²SCAN-D4": 50.8}, {"member": "WH2Cp2 + Al(C2H5)3 → WH(C2H5)Cp2 + AlH(C2H5)2 (Cp is cyclopentadienyl, C5H5)", "ωB97M-V": 62.2, "PW6B95-D3(BJ)": 59.6, "PBE0-D3(BJ)": 66.1, "r²SCAN-D4": 64.7}, {"member": "WH2Cp2 + Al(CH3)2Cl → WHCp2Cl + AlH(CH3)2 (Cp is cyclopentadienyl, C5H5)", "ωB97M-V": 106.4, "PW6B95-D3(BJ)": 102.9, "PBE0-D3(BJ)": 107.6, "r²SCAN-D4": 109.2}, {"member": "WH2Cp2 + Al(CH3)3 → WH(CH3)Cp2 + AlH(CH3)2 (Cp is cyclopentadienyl, C5H5)", "ωB97M-V": 77.5, "PW6B95-D3(BJ)": 75.7, "PBE0-D3(BJ)": 80.0, "r²SCAN-D4": 79.8}, {"member": "WH2Cp2 + Al(N(CH3)2)3 → WH(N(CH3)2)Cp2 + AlH(N(CH3)2)2 (Cp is cyclopentadienyl, C5H5)", "ωB97M-V": 106.1, "PW6B95-D3(BJ)": 103.2, "PBE0-D3(BJ)": 105.5, "r²SCAN-D4": 103.4}, {"member": "WH2Cp2 + AlCl3 → WHCp2Cl + AlHCl2 (Cp is cyclopentadienyl, C5H5)", "note": "Its own record has doubts.", "ωB97M-V": 78.3, "PW6B95-D3(BJ)": 75.0, "PBE0-D3(BJ)": 79.7, "r²SCAN-D4": 82.3}, {"member": "WH2Cp2 + AlI3 → WHCp2I + AlHI2 (Cp is cyclopentadienyl, C5H5)", "note": "Its own record has doubts.", "ωB97M-V": 49.6, "PW6B95-D3(BJ)": 48.4, "PBE0-D3(BJ)": 52.8, "r²SCAN-D4": 58.9}, {"member": "WH2Cp2 + BCl3 → WHCp2Cl + BHCl2 (Cp is cyclopentadienyl, C5H5)", "ωB97M-V": 7.6, "PW6B95-D3(BJ)": 3.6, "PBE0-D3(BJ)": 10.9, "r²SCAN-D4": 10.3}, {"member": "WH2Cp2 + CH3C(O)OH → WH(CH3C(O)O)Cp2 + H2 (Cp is cyclopentadienyl, C5H5)", "ωB97M-V": -17.0, "PW6B95-D3(BJ)": -18.4, "PBE0-D3(BJ)": -6.0, "r²SCAN-D4": -23.4}, {"member": "WH2Cp2 + CH3CH(CH3)OH → WH(CH3CH(CH3)O)Cp2 + H2 (Cp is cyclopentadienyl, C5H5)", "ωB97M-V": 14.9, "PW6B95-D3(BJ)": 10.4, "PBE0-D3(BJ)": 22.6, "r²SCAN-D4": 3.9}, {"member": "WH2Cp2 + CH3CH2OH → WH(CH3CH2O)Cp2 + H2 (Cp is cyclopentadienyl, C5H5)", "ωB97M-V": 13.2, "PW6B95-D3(BJ)": 10.2, "PBE0-D3(BJ)": 19.4, "r²SCAN-D4": -0.3}, {"member": "WH2Cp2 + CH3OH → WH(CH3O)Cp2 + H2 (Cp is cyclopentadienyl, C5H5)", "ωB97M-V": 14.9, "PW6B95-D3(BJ)": 11.5, "PBE0-D3(BJ)": 20.9, "r²SCAN-D4": 0.9}, {"member": "WH2Cp2 + CH3SH → WH(CH3S)Cp2 + H2 (Cp is cyclopentadienyl, C5H5)", "ωB97M-V": -26.3, "PW6B95-D3(BJ)": -34.3, "PBE0-D3(BJ)": -28.9, "r²SCAN-D4": -31.6}, {"member": "WH2Cp2 + H2O2 → WH(OOH)Cp2 + H2 (Cp is cyclopentadienyl, C5H5)", "ωB97M-V": -17.6, "PW6B95-D3(BJ)": -20.8, "PBE0-D3(BJ)": -8.3, "r²SCAN-D4": -35.8}, {"member": "WH2Cp2 + HBr → WHCp2Br + H2 (Cp is cyclopentadienyl, C5H5)", "ωB97M-V": -68.3, "PW6B95-D3(BJ)": -74.6, "PBE0-D3(BJ)": -67.4, "r²SCAN-D4": -69.8}, {"member": "WH2Cp2 + HCOOH → WH(HCOO)Cp2 + H2 (Cp is cyclopentadienyl, C5H5)", "ωB97M-V": -23.8, "PW6B95-D3(BJ)": -25.7, "PBE0-D3(BJ)": -13.4, "r²SCAN-D4": -31.0}, {"member": "WH2Cp2 + HCl → WHCp2Cl + H2 (Cp is cyclopentadienyl, C5H5)", "ωB97M-V": -53.7, "PW6B95-D3(BJ)": -59.5, "PBE0-D3(BJ)": -51.5, "r²SCAN-D4": -58.9}, {"member": "WH2Cp2 + HI → WHCp2I + H2 (Cp is cyclopentadienyl, C5H5)", "ωB97M-V": -73.6, "PW6B95-D3(BJ)": -81.7, "PBE0-D3(BJ)": -75.7, "r²SCAN-D4": -72.3}, {"member": "WH2Cp2 + HN(CH3)2 → WH(N(CH3)2)Cp2 + H2 (Cp is cyclopentadienyl, C5H5)", "ωB97M-V": 39.6, "PW6B95-D3(BJ)": 35.9, "PBE0-D3(BJ)": 43.5, "r²SCAN-D4": 31.5}, {"member": "WH2Cp2 + N2H4 → WH(NH2NH)Cp2 + H2 (Cp is cyclopentadienyl, C5H5)", "ωB97M-V": 36.7, "PW6B95-D3(BJ)": 31.8, "PBE0-D3(BJ)": 38.6, "r²SCAN-D4": 23.7}, {"member": "WH2Cp2 + PH3 → WH(PH2)Cp2 + H2 (Cp is cyclopentadienyl, C5H5)", "ωB97M-V": 2.8, "PW6B95-D3(BJ)": -5.4, "PBE0-D3(BJ)": -3.8, "r²SCAN-D4": -0.6}, {"member": "WH2Cp2 + Si2Cl6 → WH(SiCl3)Cp2 + SiHCl3 (Cp is cyclopentadienyl, C5H5)", "note": "Its own record has doubts.", "ωB97M-V": -92.6, "PW6B95-D3(BJ)": -90.5, "PBE0-D3(BJ)": -79.2, "r²SCAN-D4": -69.9}, {"member": "WH2Cp2 + Si2H6 → WH(SiH3)Cp2 + SiH4 (Cp is cyclopentadienyl, C5H5)", "note": "Its own record has doubts.", "ωB97M-V": -38.5, "PW6B95-D3(BJ)": -37.8, "PBE0-D3(BJ)": -30.9, "r²SCAN-D4": -24.8}, {"member": "WH2Cp2 + SiCl4 → WHCp2Cl + SiHCl3 (Cp is cyclopentadienyl, C5H5)", "ωB97M-V": 22.1, "PW6B95-D3(BJ)": 16.8, "PBE0-D3(BJ)": 22.3, "r²SCAN-D4": 22.1}, {"member": "WH2Cp2 + SiH2Cl2 → WH(SiHCl2)Cp2 + H2 (Cp is cyclopentadienyl, C5H5)", "ωB97M-V": -63.6, "PW6B95-D3(BJ)": -70.1, "PBE0-D3(BJ)": -66.9, "r²SCAN-D4": -56.2}, {"member": "WH2Cp2 + SiH2Cl2 → WHCp2Cl + SiH3Cl (Cp is cyclopentadienyl, C5H5)", "ωB97M-V": 28.5, "PW6B95-D3(BJ)": 24.2, "PBE0-D3(BJ)": 29.4, "r²SCAN-D4": 28.9}, {"member": "WH2Cp2 + SiH2I2 → WHCp2I + SiH3I (Cp is cyclopentadienyl, C5H5)", "note": "Its own record has doubts.", "ωB97M-V": -12.1, "PW6B95-D3(BJ)": -14.5, "PBE0-D3(BJ)": -8.8, "r²SCAN-D4": -3.9}, {"member": "WH2Cp2 + SiH3N(CH3)2 → WH(N(CH3)2)Cp2 + SiH4 (Cp is cyclopentadienyl, C5H5)", "note": "Its own record has doubts.", "ωB97M-V": 74.5, "PW6B95-D3(BJ)": 69.8, "PBE0-D3(BJ)": 74.6, "r²SCAN-D4": 68.2}, {"member": "WH2Cp2 + SiH4 → WH(SiH3)Cp2 + H2 (Cp is cyclopentadienyl, C5H5)", "ωB97M-V": -20.2, "PW6B95-D3(BJ)": -26.9, "PBE0-D3(BJ)": -26.2, "r²SCAN-D4": -18.3}, {"member": "WH2Cp2 + SiHCl3 → WH(SiCl3)Cp2 + H2 (Cp is cyclopentadienyl, C5H5)", "ωB97M-V": -73.4, "PW6B95-D3(BJ)": -79.7, "PBE0-D3(BJ)": -74.0, "r²SCAN-D4": -61.5}, {"member": "WH2Cp2 + TiCl4 → WHCp2Cl + TiHCl3 (Cp is cyclopentadienyl, C5H5)", "ωB97M-V": 94.2, "PW6B95-D3(BJ)": 103.8, "PBE0-D3(BJ)": 109.8, "r²SCAN-D4": 119.7}, {"member": "WH2Cp2 + Zn(C2H5)2 → WH(C2H5)Cp2 + ZnH(C2H5) (Cp is cyclopentadienyl, C5H5)", "note": "Its own record has doubts.", "ωB97M-V": 40.7, "PW6B95-D3(BJ)": 41.1, "PBE0-D3(BJ)": 46.7, "r²SCAN-D4": 44.9}], "agreement": {"margin": 4.0, "all methods": {"on_each_member's_sign": {"agree": 27, "disagree": 0, "too_close_to_tell": 6}, "on_each_pair's_order": {"agree": 476, "disagree": 16, "too_close_to_tell": 36}}, "PW6B95-D3(BJ) against ωB97M-V": {"on_each_member's_sign": {"agree": 31, "disagree": 0, "too_close_to_tell": 2}, "on_each_pair's_order": {"agree": 505, "disagree": 0, "too_close_to_tell": 23}, "mean_difference": -3.47, "mean_absolute_difference_as_percent_of_the_mean_size": 9.1, "mean_absolute_difference_in_changes_between_members_as_percent_of_their_mean_size": 5.5}, "PBE0-D3(BJ) against ωB97M-V": {"on_each_member's_sign": {"agree": 32, "disagree": 0, "too_close_to_tell": 1}, "on_each_pair's_order": {"agree": 498, "disagree": 1, "too_close_to_tell": 29}, "mean_difference": 3.35, "mean_absolute_difference_as_percent_of_the_mean_size": 10.0, "mean_absolute_difference_in_changes_between_members_as_percent_of_their_mean_size": 9.0}, "r²SCAN-D4 against ωB97M-V": {"on_each_member's_sign": {"agree": 28, "disagree": 0, "too_close_to_tell": 5}, "on_each_pair's_order": {"agree": 484, "disagree": 13, "too_close_to_tell": 31}, "mean_difference": -0.176, "mean_absolute_difference_as_percent_of_the_mean_size": 16.0, "mean_absolute_difference_in_changes_between_members_as_percent_of_their_mean_size": 17.2}}}, {"quantity": "the enthalpy of the fastest path's highest saddle over the free reactants at 298 K, in kJ/mol", "methods_and_checks": ["Single points in def2-TZVPD in PySCF, on ωB97X-D3(BJ) structures (or in a few cases ωB97X-V's) that the learned potential OrbMol-v2 proposed, with harmonic thermal terms. Each is one reaction of free molecules in the gas, which was listed by rule, and the pair may react faster in another way. Against measurements on small molecules, ωB97M-V missed three of our five marks. Its reaction enthalpies are off by 7 kJ/mol on average (8%) in 27 cases with no transition metal, which passed, and by 20 (24%) in 14 with one, which missed. Its 16 rates of abstraction are off threefold on average, which passed. Its 12 other rates are off twentyfold, and their changes between like cases by 106%, which missed. The worst are its only two of transition metals: Ti(NMe2)4 with NH3 is ten million times too slow, for no known reason, and Fe(CO)4 with H2, which changes spin, 20,000 times too fast. Its 20 activation energies are off by 7 kJ/mol (42%), which missed. In that order CCSD(T), which lacks that Ti case, is off by 6%, 16%, elevenfold, eightfold and 21%. Four more cases have no calculated rate. Nearly all the rates are of silanes and germanes, and none is of Mo, W, Ru, Rh or Ir, nor of an exchange between centres, a silylation, an addition to an oxo or a transfer of O."], "members": [{"member": "WH2Cp2 + (CH3)2NNH2 → WH(CH3N(CH3)NH)Cp2 + H2 (Cp is cyclopentadienyl, C5H5)", "ωB97M-V": 265.5, "PW6B95-D3(BJ)": 257.3, "PBE0-D3(BJ)": 258.8, "r²SCAN-D4": 251.3}, {"member": "WH2Cp2 + (CH3)3CNH2 → WH((CH3)3CNH)Cp2 + H2 (Cp is cyclopentadienyl, C5H5)", "ωB97M-V": 267.6, "PW6B95-D3(BJ)": 264.3, "PBE0-D3(BJ)": 262.3, "r²SCAN-D4": 258.0}, {"member": "WH2Cp2 + Al(C2H5)3 → WH(C2H5)Cp2 + AlH(C2H5)2 (Cp is cyclopentadienyl, C5H5)", "ωB97M-V": 146.9, "PW6B95-D3(BJ)": 127.1, "PBE0-D3(BJ)": 141.9, "r²SCAN-D4": 139.2}, {"member": "WH2Cp2 + Al(CH3)2Cl → WHCp2Cl + AlH(CH3)2 (Cp is cyclopentadienyl, C5H5)", "ωB97M-V": 100.8, "PW6B95-D3(BJ)": 88.6, "PBE0-D3(BJ)": 95.8, "r²SCAN-D4": 95.8}, {"member": "WH2Cp2 + Al(CH3)3 → WH(CH3)Cp2 + AlH(CH3)2 (Cp is cyclopentadienyl, C5H5)", "ωB97M-V": 150.0, "PW6B95-D3(BJ)": 134.5, "PBE0-D3(BJ)": 143.8, "r²SCAN-D4": 141.5}, {"member": "WH2Cp2 + Al(N(CH3)2)3 → WH(N(CH3)2)Cp2 + AlH(N(CH3)2)2 (Cp is cyclopentadienyl, C5H5)", "ωB97M-V": 106.8, "PW6B95-D3(BJ)": 89.9, "PBE0-D3(BJ)": 100.9, "r²SCAN-D4": 98.8}, {"member": "WH2Cp2 + AlCl3 → WHCp2Cl + AlHCl2 (Cp is cyclopentadienyl, C5H5)", "note": "Its own record has doubts.", "ωB97M-V": 35.0, "PW6B95-D3(BJ)": 23.4, "PBE0-D3(BJ)": 29.7, "r²SCAN-D4": 33.7}, {"member": "WH2Cp2 + AlI3 → WHCp2I + AlHI2 (Cp is cyclopentadienyl, C5H5)", "note": "Its own record has doubts.", "ωB97M-V": 30.5, "PW6B95-D3(BJ)": 16.4, "PBE0-D3(BJ)": 22.2, "r²SCAN-D4": 33.6}, {"member": "WH2Cp2 + BCl3 → WHCp2Cl + BHCl2 (Cp is cyclopentadienyl, C5H5)", "ωB97M-V": 46.4, "PW6B95-D3(BJ)": 39.8, "PBE0-D3(BJ)": 41.9, "r²SCAN-D4": 47.3}, {"member": "WH2Cp2 + CH3C(O)OH → WH(CH3C(O)O)Cp2 + H2 (Cp is cyclopentadienyl, C5H5)", "ωB97M-V": 155.4, "PW6B95-D3(BJ)": 149.9, "PBE0-D3(BJ)": 159.4, "r²SCAN-D4": 146.3}, {"member": "WH2Cp2 + CH3CH(CH3)OH → WH(CH3CH(CH3)O)Cp2 + H2 (Cp is cyclopentadienyl, C5H5)", "ωB97M-V": 231.4, "PW6B95-D3(BJ)": 223.9, "PBE0-D3(BJ)": 222.7, "r²SCAN-D4": 205.5}, {"member": "WH2Cp2 + CH3CH2OH → WH(CH3CH2O)Cp2 + H2 (Cp is cyclopentadienyl, C5H5)", "ωB97M-V": 227.7, "PW6B95-D3(BJ)": 220.4, "PBE0-D3(BJ)": 219.2, "r²SCAN-D4": 201.7}, {"member": "WH2Cp2 + CH3OH → WH(CH3O)Cp2 + H2 (Cp is cyclopentadienyl, C5H5)", "ωB97M-V": 226.8, "PW6B95-D3(BJ)": 219.3, "PBE0-D3(BJ)": 218.3, "r²SCAN-D4": 200.6}, {"member": "WH2Cp2 + CH3SH → WH(CH3S)Cp2 + H2 (Cp is cyclopentadienyl, C5H5)", "ωB97M-V": 207.1, "PW6B95-D3(BJ)": 191.9, "PBE0-D3(BJ)": 196.6, "r²SCAN-D4": 190.0}, {"member": "WH2Cp2 + H2O2 → WH(OOH)Cp2 + H2 (Cp is cyclopentadienyl, C5H5)", "ωB97M-V": 201.7, "PW6B95-D3(BJ)": 191.6, "PBE0-D3(BJ)": 195.6, "r²SCAN-D4": 171.7}, {"member": "WH2Cp2 + HBr → WHCp2Br + H2 (Cp is cyclopentadienyl, C5H5)", "ωB97M-V": 92.4, "PW6B95-D3(BJ)": 82.1, "PBE0-D3(BJ)": 89.9, "r²SCAN-D4": 85.6}, {"member": "WH2Cp2 + HCOOH → WH(HCOO)Cp2 + H2 (Cp is cyclopentadienyl, C5H5)", "ωB97M-V": 144.7, "PW6B95-D3(BJ)": 138.6, "PBE0-D3(BJ)": 148.3, "r²SCAN-D4": 135.2}, {"member": "WH2Cp2 + HCl → WHCp2Cl + H2 (Cp is cyclopentadienyl, C5H5)", "ωB97M-V": 113.4, "PW6B95-D3(BJ)": 104.5, "PBE0-D3(BJ)": 112.7, "r²SCAN-D4": 105.1}, {"member": "WH2Cp2 + HI → WHCp2I + H2 (Cp is cyclopentadienyl, C5H5)", "ωB97M-V": 84.4, "PW6B95-D3(BJ)": 71.6, "PBE0-D3(BJ)": 78.1, "r²SCAN-D4": 77.6}, {"member": "WH2Cp2 + HN(CH3)2 → WH(N(CH3)2)Cp2 + H2 (Cp is cyclopentadienyl, C5H5)", "ωB97M-V": 264.2, "PW6B95-D3(BJ)": 260.6, "PBE0-D3(BJ)": 260.0, "r²SCAN-D4": 250.7}, {"member": "WH2Cp2 + N2H4 → WH(NH2NH)Cp2 + H2 (Cp is cyclopentadienyl, C5H5)", "ωB97M-V": 251.4, "PW6B95-D3(BJ)": 248.5, "PBE0-D3(BJ)": 243.7, "r²SCAN-D4": 233.1}, {"member": "WH2Cp2 + Si2Cl6 → WH(SiCl3)Cp2 + SiHCl3 (Cp is cyclopentadienyl, C5H5)", "note": "Its own record has doubts.", "ωB97M-V": 73.1, "PW6B95-D3(BJ)": 56.2, "PBE0-D3(BJ)": 60.3, "r²SCAN-D4": 80.4}, {"member": "WH2Cp2 + Si2H6 → WH(SiH3)Cp2 + SiH4 (Cp is cyclopentadienyl, C5H5)", "note": "Its own record has doubts.", "ωB97M-V": 185.0, "PW6B95-D3(BJ)": 165.6, "PBE0-D3(BJ)": 160.7, "r²SCAN-D4": 169.5}, {"member": "WH2Cp2 + SiCl4 → WHCp2Cl + SiHCl3 (Cp is cyclopentadienyl, C5H5)", "ωB97M-V": 147.3, "PW6B95-D3(BJ)": 132.9, "PBE0-D3(BJ)": 138.4, "r²SCAN-D4": 144.2}, {"member": "WH2Cp2 + SiH2Cl2 → WH(SiHCl2)Cp2 + H2 (Cp is cyclopentadienyl, C5H5)", "ωB97M-V": 143.7, "PW6B95-D3(BJ)": 123.0, "PBE0-D3(BJ)": 117.2, "r²SCAN-D4": 128.0}, {"member": "WH2Cp2 + SiH2Cl2 → WHCp2Cl + SiH3Cl (Cp is cyclopentadienyl, C5H5)", "ωB97M-V": 140.9, "PW6B95-D3(BJ)": 127.9, "PBE0-D3(BJ)": 133.5, "r²SCAN-D4": 136.3}, {"member": "WH2Cp2 + SiH2I2 → WHCp2I + SiH3I (Cp is cyclopentadienyl, C5H5)", "note": "Its own record has doubts.", "ωB97M-V": 103.4, "PW6B95-D3(BJ)": 89.2, "PBE0-D3(BJ)": 95.0, "r²SCAN-D4": 101.8}, {"member": "WH2Cp2 + SiH3N(CH3)2 → WH(N(CH3)2)Cp2 + SiH4 (Cp is cyclopentadienyl, C5H5)", "note": "Its own record has doubts.", "ωB97M-V": 237.8, "PW6B95-D3(BJ)": 219.1, "PBE0-D3(BJ)": 224.5, "r²SCAN-D4": 217.1}, {"member": "WH2Cp2 + SiH4 → WH(SiH3)Cp2 + H2 (Cp is cyclopentadienyl, C5H5)", "ωB97M-V": 209.4, "PW6B95-D3(BJ)": 188.7, "PBE0-D3(BJ)": 180.9, "r²SCAN-D4": 188.2}, {"member": "WH2Cp2 + SiHCl3 → WH(SiCl3)Cp2 + H2 (Cp is cyclopentadienyl, C5H5)", "ωB97M-V": 155.4, "PW6B95-D3(BJ)": 140.9, "PBE0-D3(BJ)": 144.3, "r²SCAN-D4": 149.4}, {"member": "WH2Cp2 + TiCl4 → WHCp2Cl + TiHCl3 (Cp is cyclopentadienyl, C5H5)", "ωB97M-V": 85.0, "PW6B95-D3(BJ)": 73.1, "PBE0-D3(BJ)": 77.4, "r²SCAN-D4": 89.8}, {"member": "WH2Cp2 + Zn(C2H5)2 → WH(C2H5)Cp2 + ZnH(C2H5) (Cp is cyclopentadienyl, C5H5)", "note": "Its own record has doubts.", "ωB97M-V": 124.7, "PW6B95-D3(BJ)": 116.2, "PBE0-D3(BJ)": 118.7, "r²SCAN-D4": 109.7}], "agreement": {"margin": 4.0, "all methods": {"on_each_member's_sign": {"agree": 32, "disagree": 0}, "on_each_pair's_order": {"agree": 457, "disagree": 5, "too_close_to_tell": 34}}, "PW6B95-D3(BJ) against ωB97M-V": {"on_each_member's_sign": {"agree": 32, "disagree": 0}, "on_each_pair's_order": {"agree": 467, "disagree": 2, "too_close_to_tell": 27}, "mean_difference": -11.8, "mean_absolute_difference_as_percent_of_the_mean_size": 7.6, "mean_absolute_difference_in_changes_between_members_as_percent_of_their_mean_size": 7.5}, "PBE0-D3(BJ) against ωB97M-V": {"on_each_member's_sign": {"agree": 32, "disagree": 0}, "on_each_pair's_order": {"agree": 467, "disagree": 2, "too_close_to_tell": 27}, "mean_difference": -8.22, "mean_absolute_difference_as_percent_of_the_mean_size": 5.6, "mean_absolute_difference_in_changes_between_members_as_percent_of_their_mean_size": 8.6}, "r²SCAN-D4 against ωB97M-V": {"on_each_member's_sign": {"agree": 32, "disagree": 0}, "on_each_pair's_order": {"agree": 468, "disagree": 1, "too_close_to_tell": 27}, "mean_difference": -10.6, "mean_absolute_difference_as_percent_of_the_mean_size": 7.5, "mean_absolute_difference_in_changes_between_members_as_percent_of_their_mean_size": 13.3}}}]}